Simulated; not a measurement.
{"material": "R-3m KDyS₂(10-14) on R3m GeTe(11-20)", "family": "junctions of semiconductors and insulators", "design": {"substrate": "GeTe", "film": "KDyS2", "fit": 1}, "method": "One abrupt interface between two stoichiometric slabs in vacuum, at 0 K, with the film strained to the substrate. Indices are on the axes of each space group's standard setting. Each crystal was relaxed beforehand in r²SCAN+rVV10 in VASP. The learned potential PET-MAD ranked its faces and endings, and with D3 chose the arrangement, and but for magnetic metals and some other magnets set the film's thinning and inner displacements and each slab's far face, which DFT holds as they are. r²SCAN+rVV10 in our DFT code (PAW, 480 eV, dipole correction) relaxed up to 6 Å on each side of the interface, and the same atoms of each slab alone, for up to three pairs of endings. The values are those of the pair with the highest work of separation less the cost of its two cuts, which is the potential's less what the bare slabs gain in DFT. Band edges are those of the unstrained bulk crystals in HSE06, plus any spin–orbit shift, lined up by the atoms' potentials in each slab's middle, and followed to the interface along any field there. The spin–orbit shifts of GeTe are HSE06's own, on that build. They're how far the whole zone's edges move, against the mean potential, when the coupling is turned on. The spin–orbit shifts of KDyS₂ are from r²SCAN in VASP.", "check_against_measurements": {"summary": "The valence offsets were compared with published measurements on 103 pairs, whatever face was measured, and the conduction offsets on 40, many of them derived from measured gaps. They were 0.91 and 0.93 eV off (root mean square). Half of the valence offsets were within 0.38 eV, but 19 missed by over 1 eV, and the worst by 3.9 eV. Sorted afterwards, those with a face that is said to be made neutral by a partly filled plane, or with a warning of a field, did no better than predicting no change, and those with a gap of over 6 eV were about 1.2 eV off. The work and the dipole are unchecked. About a fifth of the library was added after this comparison: most of its magnets, ordered alloys and semimetals, every crystal of over 24 atoms, and those with Pr, Nd or a noble gas.", "properties": {"valence offset": {"bar": "missed, with a mean error in a change of 0.92 eV, against a bar of 0.35 and 1.76 for predicting no change", "least_change_taken_as_resolved": "0.95 eV"}, "conduction offset": {"bar": "missed, with a mean error in a change of 0.70 eV, against a bar of 0.35 and 1.42 for predicting no change", "least_change_taken_as_resolved": "0.95 eV"}}}, "known_limit": "Where our DFT code holds a lanthanide's 4f shell in the core, it uses pslibrary's PAW files with an added f projector. That projector was set by agreement with VASP, so a repeat in VASP isn't wholly independent. Our DFT code often warns that a k-mesh, which is shifted off Γ, lacks the crystal's symmetry. For 107 bulk crystals with that warning, the HSE06 gaps were within 0.1 eV of VASP's. Its effect on the slabs is untested.", "warnings": ["The 4f electrons of Dy are held in the core, as for a trivalent atom, by pslibrary's PAW files with an added f projector that was set by agreement with VASP.", "Nothing tests how far the two crystals would react in time, or whether this interface could be grown. Other faces, endings or oxygen contents can give very different values."], "caution": "Some of these results are doubtful; see the notes after them.", "substrate": {"formula": "GeTe", "space_group": "R3m", "lattice_lengths_A": [4.177, 4.177, 10.751], "face": "(11-20)", "cells_in_the_ending": 1, "outer_planes_before_relaxing": "GeTe, GeTe at 2.1 Å", "on_the_relaxed_bare_face": "each element's outermost atom lies at a depth of 0.0 Å for Te and 0.2 Å for Ge", "hse06_gap_eV": 0.6, "r2scan_rvv10_gap_without_spin_orbit_coupling_eV": 0.55, "spin_orbit_coupling_included": true, "bare_ionisation_energy_eV": 4.68, "bare_electron_affinity_eV": 4.08}, "film": {"formula": "KDyS2", "space_group": "R-3m", "lattice_lengths_A": [4.018, 4.018, 21.822], "face": "(10-14)", "cells_in_the_ending": 1, "outer_planes_before_relaxing": "KDyS, S at 0.4 Å, KDyS at 3.1 Å", "on_the_relaxed_bare_face": "each element's outermost atom lies at a depth of 0.0 Å for K, 0.0 Å for S and 0.4 Å for Dy", "note": "The lattice lengths are the unstrained crystal's, and the bare levels the strained film's.", "hse06_gap_eV": 3.16, "r2scan_rvv10_gap_without_spin_orbit_coupling_eV": 2.63, "spin_orbit_coupling_included": true, "bare_ionisation_energy_eV": 5.37, "bare_electron_affinity_eV": 2.21}, "fit": "3 cells of KDyS₂(10-14) on 4 of GeTe(11-20), with [20-2-1] along [1-10-1], in 103.7 Å² and 172 atoms; the film is strained by +2.2% and −2.5% in the plane and +0.3% along its normal", "values": {"valence_offset_eV": -1.58, "conduction_offset_eV": 0.98, "work_of_separation_J_per_m2": 0.44, "shortest_distance_across_A": 2.43, "interface_dipole_eV": -0.9, "alignment": "straddling (type I), with the lower conduction edge in GeTe and the higher valence edge in GeTe"}, "standard_errors": {}, "definitions": {"valence_offset_eV": "The film's valence edge less the substrate's.", "conduction_offset_eV": "The film's conduction edge less the substrate's.", "work_of_separation_J_per_m2": "The energy to part the interface into two relaxed slabs, with the film still strained.", "shortest_distance_across_A": "The shortest distance between an atom of the substrate and one of the film.", "interface_dipole_eV": "How far joining raises the film's levels against the substrate's, from where a common vacuum level puts them."}, "search": ["the learned potential PET-MAD, with D3's dispersion, relaxed 32 placings, and has a work of separation of 0.47 J/m² for this one", "GeTe ends, before relaxing and in one cell of its face, in GeTe, GeTe at 2.1 Å", "KDyS₂ ends, before relaxing and in one cell of its face, in KDyS, S at 0.4 Å, KDyS at 3.1 Å", "the potential has no spin, and was given Y in place of Dy"], "other_endings": [], "bonding": "shortest distance across 2.43 Å (S–Ge, the film's atom first); contacts within 1.17 times their covalent radii and 0.7 Å of both atoms' shortest: S–Ge 1.0 per nm² at 2.43 Å, Dy–Te 1.9 per nm² at 3.26–3.31 Å, K–Ge 1.0 per nm² at 3.35 Å, K–Te 1.9 per nm² at 3.38–3.39 Å, Dy–Ge 1.0 per nm² at 3.49 Å", "structure": {"cell_A": [[8.639, 0.0, 0.0], [0.562, 12.004, 0.0], [0.0, 0.0, 56.0]], "symbols": "Ge Te Ge Te Ge Te Ge Te Ge Te Ge Te Ge Te Ge Te Ge Te Ge Te Ge Te Ge Te Ge Te Ge Te Ge Te Ge Te Ge Te Ge Te Ge Te Ge Te Ge Te Ge Te Ge Te Ge Te Ge Te Ge Te Ge Te Ge Te Ge Te Ge Te Ge Te Ge Te Ge Te Ge Te Ge Te Ge Te Ge Te Ge Te Ge Te Ge Te Ge Te Ge Te Ge Te Ge Te S K Dy S S K Dy S S K Dy S S K Dy S S K Dy S S K Dy S S K Dy S S K Dy S S K Dy S S K Dy S S K Dy S S K Dy S S K Dy S S K Dy S S K Dy S S K Dy S S K Dy S S K Dy S S K Dy S S K Dy S S K Dy S", "substrate_atoms": 88, "positions_from_the_learned_potential_A": [[4.3, 6.07, 7.34], [4.1, 2.76, 7.07], [2.08, 2.94, 8.95], [2.08, 5.78, 9.15], [4.51, 6.08, 11.42], [4.14, 2.79, 11.34], [2.28, 2.99, 13.4], [2.13, 5.79, 13.4], [4.58, 5.99, 15.49], [4.15, 2.79, 15.49], [2.28, 2.99, 17.58], [2.13, 5.79, 17.58], [4.58, 5.99, 19.67], [4.15, 2.79, 19.67], [2.28, 2.99, 21.76], [2.13, 5.79, 21.76], [4.52, 6.05, 23.76], [4.12, 2.78, 23.84], [2.12, 2.9, 26.13], [2.14, 5.77, 26.06], [4.3, 6.09, 27.93], [4.12, 2.68, 28.03], [4.02, 0.07, 7.34], [4.39, 8.76, 7.07], [2.36, 8.94, 8.95], [2.36, 11.78, 9.15], [4.23, 0.08, 11.42], [4.42, 8.8, 11.34], [2.56, 8.99, 13.4], [2.41, 11.8, 13.4], [4.86, 11.99, 15.49], [4.43, 8.8, 15.49], [2.56, 8.99, 17.58], [2.41, 11.8, 17.58], [4.86, 11.99, 19.67], [4.43, 8.8, 19.67], [2.56, 8.99, 21.76], [2.41, 11.8, 21.76], [4.28, 0.02, 23.83], [4.41, 8.79, 23.8], [2.39, 8.96, 26.07], [2.42, 11.78, 26.08], [4.7, 11.99, 27.81], [4.38, 8.79, 27.97], [8.62, 6.07, 7.34], [8.42, 2.76, 7.07], [6.4, 2.94, 8.95], [6.4, 5.78, 9.15], [8.83, 6.08, 11.42], [8.46, 2.79, 11.34], [6.6, 2.99, 13.4], [6.45, 5.79, 13.4], [8.9, 5.99, 15.49], [8.47, 2.79, 15.49], [6.6, 2.99, 17.58], [6.45, 5.79, 17.58], [8.9, 5.99, 19.67], [8.47, 2.79, 19.67], [6.6, 2.99, 21.76], [6.45, 5.79, 21.76], [8.81, 6.06, 23.71], [8.46, 2.79, 23.85], [6.55, 2.81, 26.11], [6.39, 5.74, 26.14], [8.7, 6.1, 27.82], [8.51, 2.79, 28.02], [8.34, 0.07, 7.34], [8.71, 8.76, 7.07], [6.68, 8.94, 8.95], [6.68, 11.78, 9.15], [8.55, 0.08, 11.42], [8.74, 8.8, 11.34], [6.88, 8.99, 13.4], [6.73, 11.8, 13.4], [9.18, 11.99, 15.49], [8.75, 8.8, 15.49], [6.88, 8.99, 17.58], [6.73, 11.8, 17.58], [9.18, 11.99, 19.67], [8.75, 8.8, 19.67], [6.88, 8.99, 21.76], [6.73, 11.8, 21.76], [8.56, 0.05, 23.78], [8.74, 8.79, 23.81], [6.76, 8.95, 25.98], [6.7, 11.77, 25.93], [0.13, 0.02, 28.29], [8.71, 8.8, 27.87], [7.89, 3.58, 48.93], [1.84, 5.63, 48.93], [6.25, 5.64, 48.55], [4.24, 3.68, 48.58], [6.13, 5.62, 45.9], [8.5, 3.68, 45.83], [4.12, 3.68, 45.83], [2.36, 5.72, 45.65], [4.14, 3.66, 43.06], [6.68, 5.72, 42.87], [2.36, 5.72, 42.87], [0.39, 3.76, 42.68], [2.36, 5.66, 40.11], [4.71, 3.71, 39.92], [0.39, 3.72, 39.92], [7.25, 5.76, 39.74], [0.4, 3.66, 37.17], [2.93, 5.72, 36.98], [7.25, 5.72, 36.98], [5.28, 3.76, 36.79], [7.26, 5.71, 34.23], [0.98, 3.77, 34.07], [5.3, 3.75, 34.05], [3.52, 5.81, 33.95], [5.3, 3.79, 31.35], [7.82, 5.74, 31.01], [3.44, 5.79, 31.26], [1.6, 3.87, 31.06], [8.27, 11.58, 48.93], [1.65, 1.63, 48.93], [6.06, 1.64, 48.55], [4.61, 11.69, 48.58], [5.94, 1.62, 45.9], [8.88, 11.68, 45.83], [4.49, 11.68, 45.83], [2.18, 1.72, 45.65], [4.52, 11.67, 43.06], [6.49, 1.71, 42.87], [2.17, 1.72, 42.87], [0.76, 11.77, 42.68], [2.18, 1.66, 40.11], [5.09, 11.72, 39.92], [0.77, 11.72, 39.92], [7.06, 1.76, 39.74], [0.77, 11.67, 37.17], [2.75, 1.71, 36.98], [7.06, 1.72, 36.98], [5.66, 11.77, 36.79], [7.08, 1.69, 34.22], [1.32, 11.75, 33.97], [5.65, 11.75, 33.99], [3.3, 1.79, 33.85], [5.61, 11.74, 31.25], [7.59, 1.79, 31.11], [3.35, 1.91, 31.11], [2.05, 11.9, 30.34], [8.08, 7.58, 48.93], [2.03, 9.64, 48.93], [6.44, 9.64, 48.55], [4.43, 7.69, 48.58], [6.31, 9.62, 45.9], [8.69, 7.68, 45.83], [4.3, 7.68, 45.83], [2.55, 9.73, 45.65], [4.33, 7.66, 43.06], [6.87, 9.72, 42.87], [2.55, 9.72, 42.87], [0.58, 7.77, 42.68], [2.55, 9.67, 40.11], [4.9, 7.72, 39.92], [0.58, 7.72, 39.92], [7.44, 9.77, 39.74], [0.58, 7.66, 37.17], [3.12, 9.72, 36.98], [7.44, 9.72, 36.98], [5.47, 7.77, 36.79], [7.45, 9.72, 34.21], [1.15, 7.76, 34.05], [5.49, 7.76, 34.03], [3.67, 9.82, 33.81], [5.47, 7.7, 31.32], [7.92, 9.72, 31.01], [3.68, 9.7, 31.06], [1.77, 7.83, 31.0]], "relaxed_positions_A": [[4.3, 6.07, 7.34], [4.1, 2.76, 7.07], [2.08, 2.94, 8.95], [2.08, 5.78, 9.15], [4.51, 6.08, 11.42], [4.14, 2.79, 11.34], [2.28, 2.99, 13.4], [2.13, 5.79, 13.4], [4.58, 5.99, 15.49], [4.15, 2.79, 15.49], [2.28, 2.99, 17.58], [2.13, 5.79, 17.58], [4.58, 5.99, 19.67], [4.15, 2.79, 19.67], [2.28, 2.99, 21.76], [2.13, 5.79, 21.76], [4.52, 6.05, 23.77], [4.12, 2.79, 23.84], [2.11, 2.9, 26.12], [2.15, 5.77, 26.03], [4.29, 6.13, 27.93], [4.1, 2.67, 28.03], [4.02, 0.07, 7.34], [4.39, 8.76, 7.07], [2.36, 8.94, 8.95], [2.36, 11.78, 9.15], [4.23, 0.08, 11.42], [4.42, 8.8, 11.34], [2.56, 8.99, 13.4], [2.41, 11.8, 13.4], [4.86, 11.99, 15.49], [4.43, 8.8, 15.49], [2.56, 8.99, 17.58], [2.41, 11.8, 17.58], [4.86, 11.99, 19.67], [4.43, 8.8, 19.67], [2.56, 8.99, 21.76], [2.41, 11.8, 21.76], [4.27, 0.04, 23.83], [4.41, 8.78, 23.82], [2.4, 8.98, 26.05], [2.42, 11.79, 26.05], [4.67, 12.0, 27.78], [4.37, 8.8, 27.96], [8.62, 6.07, 7.34], [8.42, 2.76, 7.07], [6.4, 2.94, 8.95], [6.4, 5.78, 9.15], [8.83, 6.08, 11.42], [8.46, 2.79, 11.34], [6.6, 2.99, 13.4], [6.45, 5.79, 13.4], [8.9, 5.99, 15.49], [8.47, 2.79, 15.49], [6.6, 2.99, 17.58], [6.45, 5.79, 17.58], [8.9, 5.99, 19.67], [8.47, 2.79, 19.67], [6.6, 2.99, 21.76], [6.45, 5.79, 21.76], [8.82, 6.06, 23.72], [8.46, 2.78, 23.86], [6.55, 2.81, 26.08], [6.36, 5.75, 26.1], [8.71, 6.14, 27.82], [8.5, 2.78, 28.0], [8.34, 0.07, 7.34], [8.71, 8.76, 7.07], [6.68, 8.94, 8.95], [6.68, 11.78, 9.15], [8.55, 0.08, 11.42], [8.74, 8.8, 11.34], [6.88, 8.99, 13.4], [6.73, 11.8, 13.4], [9.18, 11.99, 15.49], [8.75, 8.8, 15.49], [6.88, 8.99, 17.58], [6.73, 11.8, 17.58], [9.18, 11.99, 19.67], [8.75, 8.8, 19.67], [6.88, 8.99, 21.76], [6.73, 11.8, 21.76], [8.55, 0.05, 23.77], [8.74, 8.78, 23.82], [6.75, 8.95, 25.95], [6.69, 11.78, 25.92], [0.14, 0.04, 28.29], [8.69, 8.8, 27.85], [7.88, 3.58, 48.91], [1.83, 5.64, 48.91], [6.24, 5.64, 48.53], [4.23, 3.69, 48.56], [6.12, 5.63, 45.88], [8.49, 3.68, 45.81], [4.11, 3.68, 45.81], [2.35, 5.73, 45.63], [4.13, 3.67, 43.03], [6.67, 5.72, 42.85], [2.35, 5.72, 42.85], [0.38, 3.77, 42.66], [2.35, 5.67, 40.09], [4.7, 3.72, 39.9], [0.38, 3.72, 39.9], [7.24, 5.77, 39.72], [0.39, 3.67, 37.15], [2.92, 5.72, 36.96], [7.24, 5.72, 36.96], [5.27, 3.77, 36.77], [7.25, 5.71, 34.21], [0.96, 3.77, 34.07], [5.3, 3.76, 34.04], [3.51, 5.82, 33.94], [5.29, 3.8, 31.33], [7.79, 5.74, 31.01], [3.43, 5.79, 31.29], [1.59, 3.87, 31.04], [8.26, 11.59, 48.91], [1.64, 1.64, 48.91], [6.05, 1.64, 48.53], [4.6, 11.69, 48.56], [5.93, 1.62, 45.88], [8.86, 11.68, 45.81], [4.48, 11.68, 45.81], [2.16, 1.72, 45.63], [4.51, 11.67, 43.03], [6.48, 1.72, 42.85], [2.16, 1.72, 42.85], [0.75, 11.77, 42.66], [2.17, 1.66, 40.09], [5.08, 11.72, 39.9], [0.75, 11.72, 39.9], [7.05, 1.77, 39.72], [0.76, 11.67, 37.15], [2.73, 1.72, 36.96], [7.05, 1.72, 36.96], [5.64, 11.77, 36.77], [7.06, 1.69, 34.2], [1.31, 11.75, 33.98], [5.65, 11.76, 33.99], [3.3, 1.79, 33.82], [5.6, 11.75, 31.23], [7.58, 1.8, 31.11], [3.35, 1.92, 31.11], [2.04, 11.9, 30.31], [8.07, 7.58, 48.91], [2.02, 9.64, 48.91], [6.42, 9.64, 48.53], [4.41, 7.69, 48.56], [6.3, 9.63, 45.88], [8.68, 7.68, 45.81], [4.29, 7.68, 45.81], [2.54, 9.73, 45.63], [4.32, 7.67, 43.03], [6.86, 9.72, 42.85], [2.53, 9.72, 42.85], [0.57, 7.77, 42.66], [2.54, 9.67, 40.09], [4.89, 7.72, 39.9], [0.57, 7.72, 39.9], [7.42, 9.77, 39.72], [0.57, 7.67, 37.15], [3.11, 9.72, 36.96], [7.43, 9.72, 36.96], [5.46, 7.77, 36.77], [7.44, 9.72, 34.19], [1.13, 7.75, 34.03], [5.49, 7.76, 34.03], [3.67, 9.83, 33.78], [5.46, 7.7, 31.31], [7.91, 9.73, 31.0], [3.69, 9.69, 31.07], [1.77, 7.84, 30.98]], "largest_force_eV_per_A": 0.065}, "notes_on_the_results": {"warnings": ["The comparison with measurements had no search of the whole zone, and took every spin–orbit shift from r²SCAN, so it doesn't test how the edges of GeTe are found here."]}, "run_times": ["structure search with the learned potential PET-MAD and D3 (172 atoms): 310 s on 16 vCPUs (AMD EPYC).", "r²SCAN+rVV10 potentials and edges of a bulk crystal in our DFT code, 2 runs (2 to 4 atoms): 7 to 11 s each on 16 vCPUs (AMD EPYC).", "HSE06 band edges of a bulk crystal in our DFT code (2 atoms): 11 s on 16 vCPUs (AMD EPYC).", "HSE06 band edges of a bulk crystal in our DFT code (4 atoms): 57 s on 16 vCPUs (AMD EPYC).", "r²SCAN+rVV10 relaxation of a slab in our DFT code, 3 runs (84 to 172 atoms): 77 to 387 s each on 16 vCPUs (AMD EPYC).", "r²SCAN+rVV10 single point of a slab in our DFT code, 3 runs (84 to 172 atoms): 53 to 489 s each on 16 vCPUs (AMD EPYC, Intel Xeon).", "HSE06 band edges of GeTe, at listed points and over the zone, in our DFT code (2 atoms): 11 s on 16 vCPUs (AMD EPYC).", "HSE06 band edges of GeTe over the zone, without and with spin–orbit coupling, each started from r²SCAN, in our DFT code (2 atoms): 110 s on 16 vCPUs (Intel Xeon).", "HSE06 band edges of KDyS₂, at listed points and over the zone, in our DFT code (4 atoms): 13 s on 16 vCPUs (Intel Xeon)."]}